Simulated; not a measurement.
{"property": "energy of slip along a plane", "host": "Ag3Sn", "host_structure": "D0a", "slip": "slip by [0 0 1] on (0 1 0)", "series": ["The slip by [0 0 1] on (0 1 0) in D0a crystals", "Slip in D0a Ag3Sn"], "definition": "It's the generalised stacking-fault energy: the excess over the perfect crystal, for each unit of area, as the crystal above a plane slips on that below. Its highest value is the unstable fault energy, and isn't a dislocation's Peierls barrier. On the straight path the atoms and the cell relax only along the normal. On the free path they also relax sideways, at right angles to the vector. No atom relaxes along the vector, and the plane keeps its smallest cell, so a lower route may exist. This slip was chosen for its wide gap and short vector, and needn't be one that the crystal uses. Where the plane has unlike gaps between its layers of atoms, the curve is for one of them, which the structure shows.", "method": "r²SCAN, with plane waves and PAW, in a leaning periodic cell of 40 atoms with no vacuum, and one slip plane in its 24 Å. The learned potential PET-MAD mapped 187 shifts, up to 1.8 Å to either side of the straight path. Its lowest route gave the free path's starts. The plane waves faded out smoothly about a cutoff of 420 eV, with Gaussian smearing of 0.2 eV, and energies are taken to zero width. It was relaxed on 11×9×3 k-points, and its energy is on 16×14×4. The DFT code's search for lower electronic states ran on each final structure, on the coarser mesh, and included magnetic ones. PBEsol, RPBE and LDA repeated the highest points as single points on r²SCAN's structures, at 330, 330 and 330 eV. The structures were scaled by 0.988 for PBEsol, 1.025 for RPBE and 0.976 for LDA, which brings the pure host to that functional's own volume. There is no spin–orbit coupling, and no vibration or temperature. Neighbours are listed out to 3.60 Å, or to 1.22 times the nearest one's distance if that is more.", "known_errors": "The energy of slip hasn't been checked against measurements. Cells half as long again moved six curves' tops by 0.3% on average. A search on a wider grid, with about four times the points, found no lower unbroken path for any of 20 curves drawn at random.", "geometry_r2SCAN": {"vector_in_the_printed_cells_ang": [5.199, 0.0, 0.0], "its_length_ang": 5.199, "gap_between_the_atomic_planes_ang": 2.403}, "straight_path": {"highest_energy_mJ_per_m2": {"r2SCAN": 499, "PBEsol": 563, "RPBE": 394, "LDA": 586}, "agreement": "The methods agree on the sign. They span 192, or 38% of their mean size.", "its_share_of_the_vector": 0.34, "steepest_slope_r2SCAN_GPa": 4.72, "curve_r2SCAN": {"share_of_the_vector": [0.062, 0.125, 0.188, 0.25, 0.312, 0.34, 0.375, 0.438, 0.5, 0.562, 0.625, 0.688, 0.75, 0.812, 0.875, 0.938], "energy_mJ_per_m2": [62.0, 206, 344, 442, 493, 499, 494, 449, 362, 240, 127, 97.9, 134, 152, 114, 43.0], "restoring_stress_GPa": [3.65, 4.68, 3.68, 2.28, 0.78, 0.1, -0.72, -2.01, -3.24, -3.97, -2.44, 0.52, 1.18, -0.3, -1.88, -2.17], "expansion_along_the_normal_ang": [0.05, 0.16, 0.28, 0.37, 0.41, 0.42, 0.41, 0.36, 0.27, 0.16, 0.06, 0.04, 0.08, 0.11, 0.08, 0.03], "shortest_distance_across_the_plane_ang": ["Ag–Ag 2.82", "Ag–Ag 2.78", "Ag–Ag 2.79", "Ag–Ag 2.80", "Ag–Ag 2.81", "Ag–Sn 2.81", "Ag–Sn 2.81", "Ag–Sn 2.81", "Ag–Ag 2.80", "Ag–Ag 2.80", "Ag–Ag 2.87", "Sn–Ag 2.95", "Ag–Sn 2.91", "Ag–Sn 2.91", "Ag–Sn 2.90", "Ag–Ag 2.91"]}, "at_the_highest_point_r2SCAN": {"on_the_coarser_mesh_mJ_per_m2": 502, "nearest_inequivalent_atoms": [{"element": "Ag", "height_ang": -1.51, "neighbours_ang": "1 Sn at 2.813, 2 Ag at 2.920, 1 Sn at 2.952, 2 Ag at 2.956, 2 Sn at 3.018, 2 Ag at 3.052", "bader_charge_e": -0.13}, {"element": "Ag", "height_ang": -1.46, "neighbours_ang": "1 Ag at 2.814, 1 Ag at 2.944, 1 Ag at 2.956, 1 Ag at 2.968, 1 Sn at 2.970, 1 Sn at 2.981, 1 Ag at 3.011, 1 Ag at 3.021, 1 Sn at 3.032, 1 Ag at 3.052", "bader_charge_e": -0.06}, {"element": "Sn", "height_ang": -1.41, "neighbours_ang": "1 Ag at 2.813, 2 Ag at 2.981, 2 Ag at 3.012, 2 Ag at 3.018, 2 Ag at 3.032, 1 Ag at 3.042", "bader_charge_e": 0.23}, {"element": "Sn", "height_ang": 1.3, "neighbours_ang": "1 Ag at 2.813, 2 Ag at 2.981, 2 Ag at 3.012, 2 Ag at 3.018, 2 Ag at 3.032, 1 Ag at 3.042", "bader_charge_e": 0.23}, {"element": "Ag", "height_ang": 1.35, "neighbours_ang": "1 Ag at 2.814, 1 Ag at 2.944, 1 Ag at 2.956, 1 Ag at 2.968, 1 Sn at 2.970, 1 Sn at 2.981, 1 Ag at 3.011, 1 Ag at 3.021, 1 Sn at 3.032, 1 Ag at 3.052", "bader_charge_e": -0.06}, {"element": "Ag", "height_ang": 1.41, "neighbours_ang": "1 Sn at 2.813, 2 Ag at 2.920, 1 Sn at 2.952, 2 Ag at 2.956, 2 Sn at 3.018, 2 Ag at 3.052", "bader_charge_e": -0.13}], "cell_ang": [[5.199, 0.0, 0.0], [0.0, 6.031, 0.0], [1.768, 0.0, 24.447]], "atoms_ang": ["Ag 1.695 0.000 1.108", "Ag 4.350 1.505 1.110", "Ag 4.350 4.526 1.110", "Sn 1.721 3.016 1.112", "Ag 3.503 3.016 3.514", "Ag 0.849 1.510 3.511", "Ag 0.849 4.521 3.511", "Sn 3.477 0.000 3.515", "Ag 1.695 0.000 5.911", "Ag 4.350 1.505 5.917", "Ag 4.350 4.526 5.917", "Sn 1.721 3.016 5.915", "Ag 3.503 3.016 8.268", "Ag 0.849 1.510 8.322", "Ag 0.849 4.521 8.322", "Sn 3.477 0.000 8.376", "Ag 3.463 0.000 11.189", "Ag 0.919 1.505 11.135", "Ag 0.919 4.526 11.135", "Sn 3.489 3.016 11.081", "Ag 5.271 3.016 13.546", "Ag 2.616 1.510 13.540", "Ag 2.616 4.521 13.540", "Sn 5.245 0.000 13.542", "Ag 3.463 0.000 15.944", "Ag 6.118 1.505 15.946", "Ag 6.118 4.526 15.946", "Sn 3.489 3.016 15.942", "Ag 5.271 3.016 18.349", "Ag 2.616 1.510 18.347", "Ag 2.616 4.521 18.347", "Sn 5.245 0.000 18.345", "Ag 3.463 0.000 20.751", "Ag 6.118 1.505 20.750", "Ag 6.118 4.526 20.750", "Sn 3.489 3.016 20.750", "Ag 5.271 3.016 23.153", "Ag 2.616 1.510 23.154", "Ag 2.616 4.521 23.154", "Sn 5.245 0.000 23.154"]}}, "free_path": "It leapt 1.4 Å sideways between two points, past a ridge that wasn't calculated, so it gives no barrier.", "perfect_crystal_r2SCAN": {"space_group": "Pmmn (59)", "unstrained_cell_to_which_the_indices_refer": {"a_ang": 6.031, "b_ang": 4.806, "c_ang": 5.199, "alpha": 90.0, "beta": 90.0, "gamma": 90.0}, "bulk_modulus_at_fixed_shape_and_sites_GPa": 89, "atoms": [{"element": "Ag", "neighbours_ang": "2 Ag at 2.956, 4 Ag at 2.962, 2 Sn at 2.992, 2 Sn at 3.016, 2 Ag at 3.052", "bader_charge_e": -0.07}, {"element": "Ag", "neighbours_ang": "2 Ag at 2.942, 1 Ag at 2.956, 2 Ag at 2.962, 2 Sn at 2.967, 1 Sn at 2.981, 1 Ag at 3.011, 1 Ag at 3.021, 1 Sn at 3.032, 1 Ag at 3.052", "bader_charge_e": -0.08}, {"element": "Sn", "neighbours_ang": "4 Ag at 2.967, 2 Ag at 2.981, 2 Ag at 2.992, 2 Ag at 3.016, 2 Ag at 3.032", "bader_charge_e": 0.24}]}, "run_times": ["r²SCAN relaxation of the perfect crystal, in the DFT code (8 atoms): 128 s on 8 vCPUs (AMD EPYC).", "a search of paths of slip on the learned potential PET-MAD (24 atoms): 35 s on 16 vCPUs (AMD EPYC).", "r²SCAN single points of the perfect crystal, in the DFT code (40 atoms): 591 s on 8 vCPUs (AMD EPYC 9755).", "r²SCAN relaxations and single points along a slip, in the DFT code, 32 runs (40 atoms): 765 to 3,823 s each on 16 vCPUs (AMD EPYC 9755, Intel Xeon 6975P-C, Intel Xeon Platinum 8375C, Intel Xeon Platinum 8488C).", "PBEsol search for the perfect crystal's volume, in the DFT code (8 atoms): 130 s on 8 vCPUs (Intel Xeon).", "PBEsol single points on r²SCAN's structures, in the DFT code (40 atoms): 1,764 s on 16 vCPUs (AMD EPYC 9755).", "RPBE search for the perfect crystal's volume, in the DFT code (8 atoms): 68 s on 8 vCPUs (AMD EPYC).", "RPBE single points on r²SCAN's structures, in the DFT code (40 atoms): 41 s on one H100.", "LDA search for the perfect crystal's volume, in the DFT code (8 atoms): 42 s on 8 vCPUs (AMD EPYC).", "LDA single points on r²SCAN's structures, in the DFT code (40 atoms): 1,543 s on 16 vCPUs (AMD EPYC 9755)."]}